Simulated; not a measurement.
{"title": "Ordered monolayers of R–SH (R = 1H,1H,2H,2H-perfluorohexyl) on bare Ru(0001)", "method": "Plane-wave PAW DFT in VASP 6.6.1, at 0 K with no vibrations. rev-vdW-DF2 relaxed the structures, and r²SCAN+rVV10, optB88-vdW and BEEF-vdW are single points on those. The three vdW-DFs use VASP's recommended PAW datasets at 500 eV, and r²SCAN+rVV10 harder ones at 600 eV. The single points have real-space projectors, a dipole correction and on a metal a finer mesh of k-points than the relaxations. Smearing is Gaussian, of 0.15 eV on a metal and otherwise 0.03, and energies are extrapolated to none. At each density, rigid molecules with extended chains were packed from random starts, the learned potential PET-MAD-S with D3 relaxed and varied the best of those, and DFT relaxed the lowest few. The free molecule is the lowest of up to four conformers, with its chain extended.", "known_errors": "This kind of calculation missed our marks against measured monolayers, each of which was compared at its measured density, or else at the one with the lowest energy per molecule. For 33 layers the change of work function was off by 0.5 to 0.6 eV (69 to 87%, by the functional), mostly too negative, which is about as poor as guessing one value. Only 8 of those were measured from a clean face, and there rev-vdW-DF2 was off by 0.4 eV (56%). The tilts of 22 were off by 23° (109%), mostly too large. The thicknesses of 13 were off by 18%, and the densities of 18 by 19%, both mostly too small. The energies are unchecked. A second, harder search of 55 random layers found a packing over 0.1 eV lower for 3 of them, by up to 0.3 eV (16%). It moved their changes of work function, which depend strongly on the packing, by about 0.14 eV (12%) on average, and by up to 1.6 eV. Finer k-points moved 16 layers' energies by at most 0.02 eV (0.3% on average). The layer is a perfect crystal with at most three molecules in its cell, on a flat face. So small a cell can space the heads unevenly, which overstates a layer's crowding. A real layer has disordered chains, domains and pinholes, and may rebuild the face, as thiolates do on Cu, Ag and Au by binding adatoms. The search started from the stated form of the head, with acidic protons free to move, so another form may be lower. No barrier to forming the layer, or to its falling apart, was calculated. The energies leave out the entropy that a gas loses on binding, and any solvent, so they don't by themselves say which density forms. ", "face": {"name": "bare Ru(0001)", "made": "The slab was cut from the bulk crystal, with 4 atomic layers. The lowest 2 are held at the bulk's places. It keeps the lattice constants of r²SCAN+rVV10, and was relaxed again in each layer's own cell."}, "molecule": {"formula": "C₆H₅F₉S", "smiles": "SCCC(F)(F)C(F)(F)C(F)(F)C(F)(F)F", "R": "1H,1H,2H,2H-perfluorohexyl"}, "equation": "R–SH → RS* + ½ H₂", "notation": "* marks what is on the face, and a negative energy is downhill from the clean face and the gas. A tilt is from the face's normal, and the thickness runs from the clean face's highest atom to each molecule's highest, both other than H, and is averaged over the cell's molecules. The change of work function is that of the vacuum level over the face, against that under the slab.", "layers": [{"molecules_per_nm²": 3.17, "area_per_molecule_Å²": 31.5, "molecules_in_the_cell": 2, "k_points": "5×6", "energy_of_the_equation_per_molecule_eV": {"rev-vdW-DF2": -2.61, "r²SCAN+rVV10": -2.9, "optB88-vdW": -2.77, "BEEF-vdW": -2.24}, "energy_per_area_in_rev-vdW-DF2_eV_per_nm²": -8.3, "change_of_work_function_eV": {"rev-vdW-DF2": -0.16, "r²SCAN+rVV10": -0.14, "optB88-vdW": -0.11, "BEEF-vdW": 0.03}, "work_function_of_the_clean_slab_eV": {"rev-vdW-DF2": 5.33, "r²SCAN+rVV10": 5.17, "optB88-vdW": 5.32, "BEEF-vdW": 5.23}, "tilt_of_each_tail_degrees": [44, 46], "thickness_Å": 8.8, "gauche_bonds_within_the_cell's_tails": 0, "each_molecule's_bonds_to_the_face_Å": ["S–Ru 2.35, S–Ru 2.36, S–Ru 2.92", "S–Ru 2.29, S–Ru 2.30, S–Ru 2.32"], "packings_relaxed_with_the_potential": 80, "DFT's_other_packings_above_it_eV_per_molecule": [0.04, 0.08]}, {"molecules_per_nm²": 2.65, "area_per_molecule_Å²": 37.8, "molecules_in_the_cell": 1, "k_points": "6×8", "energy_of_the_equation_per_molecule_eV": {"rev-vdW-DF2": -2.66, "r²SCAN+rVV10": -2.95, "optB88-vdW": -2.78, "BEEF-vdW": -2.28}, "energy_per_area_in_rev-vdW-DF2_eV_per_nm²": -7.0, "change_of_work_function_eV": {"rev-vdW-DF2": -0.32, "r²SCAN+rVV10": -0.32, "optB88-vdW": -0.28, "BEEF-vdW": -0.16}, "work_function_of_the_clean_slab_eV": {"rev-vdW-DF2": 5.35, "r²SCAN+rVV10": 5.18, "optB88-vdW": 5.33, "BEEF-vdW": 5.24}, "tilt_of_each_tail_degrees": [57], "thickness_Å": 7.9, "gauche_bonds_within_the_cell's_tails": 0, "each_molecule's_bonds_to_the_face_Å": ["S–Ru 2.30, S–Ru 2.30, S–Ru 2.35"], "packings_relaxed_with_the_potential": 58, "DFT's_other_packings_above_it_eV_per_molecule": [0.02, 0.06]}, {"molecules_per_nm²": 2.27, "area_per_molecule_Å²": 44.1, "molecules_in_the_cell": 1, "k_points": "7×7", "energy_of_the_equation_per_molecule_eV": {"rev-vdW-DF2": -2.59, "r²SCAN+rVV10": -2.88, "optB88-vdW": -2.68, "BEEF-vdW": -2.17}, "energy_per_area_in_rev-vdW-DF2_eV_per_nm²": -5.9, "change_of_work_function_eV": {"rev-vdW-DF2": -1.11, "r²SCAN+rVV10": -1.12, "optB88-vdW": -1.08, "BEEF-vdW": -0.96}, "work_function_of_the_clean_slab_eV": {"rev-vdW-DF2": 5.38, "r²SCAN+rVV10": 5.16, "optB88-vdW": 5.32, "BEEF-vdW": 5.23}, "tilt_of_each_tail_degrees": [63], "thickness_Å": 7.8, "gauche_bonds_within_the_cell's_tails": 0, "each_molecule's_bonds_to_the_face_Å": ["S–Ru 2.29, S–Ru 2.30, S–Ru 2.31"], "packings_relaxed_with_the_potential": 53, "DFT's_other_packings_above_it_eV_per_molecule": [0.04, 0.06]}], "between_the_densities": {"molecules_per_nm²_with_the_lowest_energy_per_molecule": {"rev-vdW-DF2": 2.65, "r²SCAN+rVV10": 2.65, "optB88-vdW": 2.65, "BEEF-vdW": 2.65}, "one_density_is_within_0.05_eV_of_the_lowest_in_every_method": true, "energy_of_each_added_molecule_eV": {"from 2.27 to 2.65 per nm²": {"rev-vdW-DF2": -3.1, "r²SCAN+rVV10": -3.4, "optB88-vdW": -3.4, "BEEF-vdW": -2.9}, "from 2.65 to 3.17 per nm²": {"rev-vdW-DF2": -2.3, "r²SCAN+rVV10": -2.6, "optB88-vdW": -2.7, "BEEF-vdW": -2.1}}, "note": "An added molecule's energy is a small difference between two layers, which magnifies their errors several times."}, "structure_of_one_layer": {"molecules_per_nm²": 3.17, "cell_Å": [[-8.091, -4.671, 0.0], [1.348, -7.007, 0.0], [0.0, 0.0, 36.0]], "atoms_Å": ["Ru -5.39 -7.79 1.00 held", "Ru -4.05 -8.56 3.13 held", "Ru -5.40 -7.78 5.26", "Ru -4.04 -8.55 7.39", "Ru -6.74 -5.45 1.00 held", "Ru -5.39 -6.23 3.13 held", "Ru -6.74 -5.44 5.28", "Ru -5.35 -6.22 7.33", "Ru -4.05 -5.45 1.00 held", "Ru -2.70 -6.23 3.13 held", "Ru -4.04 -5.46 5.25", "Ru -2.70 -6.21 7.34", "Ru -5.39 -3.11 1.00 held", "Ru -4.05 -3.89 3.13 held", "Ru -4.04 -10.12 5.26", "Ru -4.06 -3.89 7.39", "Ru -1.35 -5.45 1.00 held", "Ru 0.00 -6.23 3.13 held", "Ru -1.36 -5.45 5.27", "Ru -0.00 -6.27 7.33", "Ru -2.70 -3.11 1.00 held", "Ru -1.35 -3.89 3.13 held", "Ru -2.70 -3.12 5.28", "Ru -1.38 -3.93 7.38", "Ru -2.70 -7.79 1.00 held", "Ru -2.70 -1.56 3.13 held", "Ru -2.70 -7.78 5.28", "Ru -1.36 -8.51 7.31", "Ru 0.00 -3.11 1.00 held", "Ru -6.74 -8.56 3.13 held", "Ru -0.00 -3.12 5.25", "Ru -6.71 -8.58 7.35", "Ru -1.35 -0.78 1.00 held", "Ru 0.00 -1.56 3.13 held", "Ru 0.01 -7.78 5.27", "Ru 0.01 -1.48 7.39", "Ru -6.74 -10.12 1.00 held", "Ru -6.74 -3.89 3.13 held", "Ru -6.73 -10.12 5.26", "Ru -5.43 -10.90 7.34", "S -3.56 -9.82 9.31", "C -2.24 -9.07 10.38", "C -2.76 -7.83 11.09", "C -1.73 -7.33 12.08", "F -0.55 -6.97 11.42", "F -1.41 -8.34 12.96", "C -2.19 -6.10 12.91", "F -2.57 -5.12 12.02", "F -3.28 -6.48 13.63", "C -1.14 -5.48 13.89", "F -0.26 -4.72 13.15", "F -0.45 -6.46 14.52", "C -1.74 -4.55 14.99", "F -0.74 -3.87 15.58", "F -2.60 -3.66 14.44", "F -2.39 -5.27 15.93", "H -1.96 -9.87 11.09", "H -1.36 -8.83 9.75", "H -3.69 -8.05 11.65", "H -2.98 -7.03 10.35", "S -8.05 -7.76 9.02", "C -7.78 -7.58 10.84", "C -7.10 -6.26 11.15", "C -6.95 -6.10 12.66", "F -6.05 -7.02 13.16", "F -8.15 -6.33 13.28", "C -6.46 -4.68 13.09", "F -5.26 -4.44 12.45", "F -7.37 -3.76 12.63", "C -6.26 -4.44 14.62", "F -5.13 -5.09 15.02", "F -7.31 -4.94 15.33", "C -6.10 -2.93 15.02", "F -5.60 -2.85 16.27", "F -5.25 -2.30 14.17", "F -7.30 -2.30 14.99", "H -8.78 -7.64 11.30", "H -7.19 -8.46 11.14", "H -7.69 -5.42 10.76", "H -6.09 -6.21 10.69"]}, "run_times": ["rev-vdW-DF2 relaxation of a molecule in VASP, with the learned potential PET-MAD-S choosing the steps (21 atoms): 427 s on 32 vCPUs (AMD EPYC).", "single points of a molecule in VASP, in rev-vdW-DF2, optB88-vdW, BEEF-vdW (21 atoms): 1,040 s on 32 vCPUs (AMD EPYC).", "single points of a molecule in VASP, in r²SCAN+rVV10 (21 atoms): 209 s on 32 vCPUs (AMD EPYC).", "rev-vdW-DF2 relaxation of a molecule in VASP, with the learned potential PET-MAD-S choosing the steps (2 atoms): 160 s on 8 vCPUs (AMD EPYC).", "single points of a molecule in VASP, in rev-vdW-DF2, optB88-vdW, BEEF-vdW (2 atoms): 206 s on 8 vCPUs (AMD EPYC).", "single points of a molecule in VASP, in r²SCAN+rVV10 (2 atoms): 183 s on 8 vCPUs (AMD EPYC).", "search over packings with the learned potential PET-MAD-S and D3 (80 atoms): 446 s on 32 vCPUs (AMD EPYC).", "rev-vdW-DF2 relaxation in VASP, with the learned potential PET-MAD-S choosing the steps, 3 runs (80 atoms): 3,698 to 11,738 s each on 32 vCPUs (AMD EPYC).", "rev-vdW-DF2 relaxation in VASP, with the learned potential PET-MAD-S choosing the steps, 13 runs (24 to 48 atoms): 992 to 4,718 s each on 16 vCPUs (AMD EPYC, Intel Xeon).", "single points in VASP, in rev-vdW-DF2, optB88-vdW, BEEF-vdW, 2 runs (80 atoms): 7,275 to 8,015 s each on 32 vCPUs (AMD EPYC).", "single points in VASP, in rev-vdW-DF2, optB88-vdW, BEEF-vdW, 6 runs (24 to 48 atoms): 4,434 to 9,970 s each on 16 vCPUs (AMD EPYC, Intel Xeon).", "single points in VASP, in r²SCAN+rVV10, 6 runs (24 to 80 atoms): 2,883 to 11,172 s each on 32 vCPUs (AMD EPYC, Intel Xeon).", "single points in VASP, in rev-vdW-DF2, with spin (80 atoms): 2,837 s on 32 vCPUs (AMD EPYC).", "search over packings with the learned potential PET-MAD-S and D3, 2 runs (44 to 48 atoms): 266 to 271 s each on 16 vCPUs (AMD EPYC).", "single points in VASP, in rev-vdW-DF2, with spin, 2 runs (44 to 48 atoms): 1,040 to 2,094 s each on 16 vCPUs (AMD EPYC, Intel Xeon)."]}